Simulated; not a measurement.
{"formula": "Zr3Mn2Cu", "space_group": "P4/mmm", "property": "orbital make-up of the electronic states", "method": {"name": "r²SCAN, with Löwdin's projections of the states", "program": "our DFT code", "known_error": "In our tests on 61 crystals, our DFT code and VASP agreed within 0.05 eV on a centre and 1 point on a share nine times in ten, but another choice of orbitals often changes a share by 10 to 60% of itself, and typically moves a centre by 0.1 eV, or by 0.3 for an early metal's d and 0.7 for a metal's p."}, "notes": ["Our DFT code projects the states on free atoms' orbitals, made orthogonal by Löwdin's method, and our own script averages over energy, so counts and shares are approximate.", "A shell's centre is the mean energy of the middle 80% of its filled states, over all its element's atoms, and its marks are the means around their 10% and 90% points. Its count includes its share of the bonds, so a formally empty shell has one too.", "Energies are from the Fermi level, and states are counted down to −12 eV, or −17 for Zr 4d. A shell may have gaps between its marks, so its centre is a mean and needn't be a level. Weight in a distant band can pull a mark far out, and the centre too.", "Densities of states are of both spins, and are converged to about 5%, except beside narrow peaks and in dips. Those at the Fermi level are averaged over about 0.1 eV, so beside a steep edge they take in its tail.", "The rest of the states lies in shells that aren't named, such as most elements' outer s, or in no orbital, as between the atoms. Most metals' empty p shells aren't projected on, so their neighbours' counts and shares take in part of that weight.", "The remaining notes are on the crystal's structure and ground state.", "r²SCAN can give a metal moments that are too large, or that the real one lacks, and can choose the wrong order.", "r²SCAN's large moments on Mn made several metals' volumes over 5% too large in our tests."], "values": {"filled_shells": {"Zr 4d": {"electrons_per_atom": 3.3, "centre_eV": -1.9, "lower_mark_eV": -4.0, "upper_mark_eV": -0.3}, "Mn 3d": {"electrons_per_atom": 5.5, "centre_eV": -2.85, "lower_mark_eV": -3.7, "upper_mark_eV": -1.1}, "Cu 3d": {"electrons_per_atom": 9.6, "centre_eV": -3.47, "lower_mark_eV": -4.0, "upper_mark_eV": -2.5}}, "states_at_the_fermi_level_per_eV_per_atom": 0.77, "mean_states_per_eV_per_atom_in_ranges_from_the_fermi_level": {"−1.5 to 0 eV": 0.85, "−0.3 to 0 eV": 0.85, "0 to 0.3 eV": 0.8, "0 to 1.5 eV": 1.02}, "shares_at_the_fermi_level_percent": {"Zr 4d": 55, "Mn 3d": 21, "Cu 3d": 3, "the rest": 21}, "states_at_the_fermi_level_per_eV_per_atom_of_its_element": {"Zr 4d": 0.85, "Mn 3d": 0.49, "Cu 3d": 0.13}}, "structure": {"cell": {"a": 3.176, "c": 11.011}, "sites": [["Zr", "1a", 0, 0, 0], ["Zr", "2g", 0, 0, 0.3434], ["Mn", "2h", 0.5, 0.5, 0.1751], ["Cu", "1d", 0.5, 0.5, 0.5]], "relaxed_in": "r²SCAN", "starting_structure": "a guess, made by putting other elements into a known structure and scaling its cell"}, "ground_state": {"method": "r²SCAN", "program": "our DFT code", "energy_above_hull_meV_per_atom": 90, "magnetic_order": "ferrimagnetic"}, "notes_on_the_results": {"notes": ["Within 1.5 eV of the Fermi level the density of states, per eV and atom and averaged over about 0.1 eV, is highest (1.36) at +0.50 eV. Within 1.5 eV of the Fermi level it is lowest (0.70) at the lower end of that range."]}, "run_times": {"this_property": ["Our DFT code, r²SCAN single point with density of states (6 atoms, 484 k-points, 2,646-point k-mesh for the density of states, spin-polarised): 34 s on 16 vCPUs (AMD EPYC)."]}}